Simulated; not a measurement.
{"material": "P6₃/mmc Hf(0001) on Pnma LaYO₃(100)", "family": "metals on semiconductors and insulators", "design": {"substrate": "LaYO3", "film": "Hf", "fit": 1}, "method": "One abrupt interface between two stoichiometric slabs in vacuum, at 0 K, with the film strained to the substrate. Indices are on the axes of each space group's standard setting. Each crystal was relaxed beforehand in r²SCAN+rVV10 in VASP. The learned potential PET-MAD ranked its faces and endings, and with D3 chose the arrangement, and but for magnetic metals and some other magnets set the film's thinning and inner displacements and each slab's far face, which DFT holds as they are. r²SCAN+rVV10 in our DFT code (PAW, 480 eV, dipole correction) relaxed up to 6 Å on each side of the interface, and the same atoms of each slab alone, for up to three pairs of endings. The values are those of the pair with the highest work of separation less the cost of its two cuts, which is the potential's less what the bare slabs gain in DFT. Band edges are those of the unstrained bulk crystals in HSE06, plus any spin–orbit shift from r²SCAN in VASP, lined up by the atoms' potentials in each slab's middle, and followed to the interface along any field there.", "check_against_measurements": {"summary": "The barriers were compared with published measurements on 249 pairs, whatever face was measured and with a pair's two barriers related by its measured gap, and were 0.45 eV off for electrons and 0.53 for holes (root mean square), with the largest misses on wide gaps. Their differences between two substrates under one metal beat predicting none, though for electrons only narrowly without the gaps of over 5 eV, but those between two metals on one substrate didn't: they were 0.44 eV off against 0.38, though 70% of those measured at 0.2 eV or more had the right sign. The works were compared with those of 62 pairs, mostly from liquid drops on ceramics or glass and then raised by 28% (the median by which the solid metals' calculated surface energies exceed their liquids' measured surface tensions), and were 0.76 J/m² too high on average, most of all on nitrides, SiC and diamond, and their differences were worse than predicting none (1.04 against 0.54 J/m²). The dipole is unchecked. Where two metals' barriers were calculated to differ by 0.65 eV or more, the measured difference was typically a third of that, so a ranking of metals is the calculation's, and may not hold in real contacts. The 25 electron barriers that were calculated at 0.6 eV or less, with 1.5 eV or more for holes, were 0.5 eV too low on average. About a fifth of the library was added after this comparison: most of its magnets, ordered alloys and semimetals, every crystal of over 24 atoms, and those with Pr, Nd or a noble gas. Eleven electron barriers with those metals, seven of them Cr's, were then 0.77 eV off, or 0.43 without Cr on BN, which was 2.2 eV too low. Three more were stopped unfinished.", "properties": {"electron barrier": {"bar": "missed, with an error in a change of substrate of 0.63 eV, against a bar of 0.40 and 1.31 for predicting no change", "least_change_taken_as_resolved": "0.65 eV"}, "hole barrier": {"bar": "missed, with an error in a change of substrate of 0.80 eV, against a bar of 0.40 and 1.71 for predicting no change", "least_change_taken_as_resolved": "0.8 eV"}}, "failed": {"a barrier's change between two metals on one substrate": "an error of 0.44 eV, against a bar of 0.40 and 0.38 for predicting no change", "work of separation": "an error in a change of 1.04 J/m², against a bar of 0.45 and 0.54 for predicting no change"}}, "known_limit": "Against measurements of liquid metals on crystals with a gap, this method's works of separation did worse than predicting no change. They are those of ideal, clean faces, and can be many times the measured ones, above all on diamond, SiC and nitrides.", "warnings": ["Nothing tests how far the two crystals would react in time, or whether this interface could be grown. Other faces, endings or oxygen contents can give very different values."], "caution": "Some of these results are doubtful; see the notes after them.", "substrate": {"formula": "LaYO3", "space_group": "Pnma", "lattice_lengths_A": [6.075, 8.487, 5.868], "face": "(100)", "cells_in_the_ending": 1, "outer_planes_before_relaxing": "O₂, LaO at 0.8 Å, Y₂ at 1.2 Å, LaO at 1.5 Å", "on_the_relaxed_bare_face": "each element's outermost atom lies at a depth of 0.0 Å for O, 0.7 Å for La and 0.8 Å for Y", "hse06_gap_eV": 6.36, "r2scan_rvv10_gap_without_spin_orbit_coupling_eV": 4.99, "spin_orbit_coupling_included": true, "bare_ionisation_energy_eV": 6.53, "bare_electron_affinity_eV": 0.17}, "film": {"formula": "Hf", "space_group": "P6_3/mmc", "lattice_lengths_A": [3.183, 3.183, 5.022], "face": "(0001)", "cells_in_the_ending": 1, "outer_planes_before_relaxing": "Hf, Hf at 2.5 Å", "note": "The lattice lengths are the unstrained crystal's, and the bare levels the strained film's.", "bare_work_function_eV": 4.54}, "fit": "11 cells of Hf(0001) on 2 of LaYO₃(100), with [5-4-10] along [010], in 99.6 Å² and 175 atoms; the film is strained by +4.4% and −1.1% in the plane and −0.9% along its normal", "values": {"electron_barrier_eV": 1.6, "hole_barrier_eV": 4.76, "work_of_separation_J_per_m2": 2.11, "shortest_distance_across_A": 2.02, "interface_dipole_eV": 2.77}, "standard_errors": {}, "definitions": {"electron_barrier_eV": "The substrate's conduction edge less the Fermi level.", "hole_barrier_eV": "The Fermi level less the substrate's valence edge.", "work_of_separation_J_per_m2": "The energy to part the interface into two relaxed slabs, with the film still strained.", "shortest_distance_across_A": "The shortest distance between an atom of the substrate and one of the film.", "interface_dipole_eV": "How far joining raises the film's levels against the substrate's, from where a common vacuum level puts them."}, "search": ["the learned potential PET-MAD, with D3's dispersion, relaxed 32 placings, and has a work of separation of 2.24 J/m² for this one", "LaYO₃ ends, before relaxing and in one cell of its face, in O₂, LaO at 0.8 Å, Y₂ at 1.2 Å, LaO at 1.5 Å", "Hf ends, before relaxing and in one cell of its face, in Hf, Hf at 2.5 Å"], "other_endings": [], "bonding": "shortest distance across 2.02 Å (Hf–O, the film's atom first); contacts within 1.17 times their covalent radii and 0.7 Å of both atoms' shortest: Hf–O 11.0 per nm² at 2.02–2.72 Å, Hf–La 3.0 per nm² at 3.30–3.94 Å, Hf–Y 1.0 per nm² at 3.34 Å", "structure": {"cell_A": [[0.0, 8.487, 0.0], [-11.735, 0.0, 0.0], [0.0, 0.0, 43.2]], "symbols": "O O O La Y Y La O O O O O O La Y Y La O O O O O O La Y Y La O O O O O O La Y Y La O O O O O O La Y Y La O O O O O O La Y Y La O O O O O O La Y Y La O O O O O O La Y Y La O O O O O O La Y Y La O O O O O O La Y Y La O O O O O O La Y Y La O O O O O O La Y Y La O O O Hf Hf Hf Hf Hf Hf Hf Hf Hf Hf Hf Hf Hf Hf Hf Hf Hf Hf Hf Hf Hf Hf Hf Hf Hf Hf Hf Hf Hf Hf Hf Hf Hf Hf Hf Hf Hf Hf Hf Hf Hf Hf Hf Hf Hf Hf Hf Hf Hf Hf Hf Hf Hf Hf Hf", "substrate_atoms": 120, "positions_from_the_learned_potential_A": [[-0.75, 4.11, 7.18], [-0.75, 0.13, 7.17], [-3.59, 2.12, 7.64], [-5.92, 6.36, 7.82], [-2.77, 0.1, 8.03], [-2.77, 4.14, 8.04], [-11.67, 2.12, 8.13], [-2.29, 6.36, 8.24], [-4.6, 4.88, 9.2], [-4.6, 7.86, 9.19], [-1.86, 3.69, 9.91], [-1.86, 0.55, 9.91], [-5.1, 2.12, 10.58], [-3.07, 6.37, 10.67], [-5.84, 0.01, 10.99], [-5.84, 4.23, 10.99], [-2.85, 2.12, 11.35], [-0.72, 6.37, 11.29], [-4.06, 4.83, 12.19], [-4.06, 7.9, 12.19], [-1.13, 3.66, 12.87], [-1.13, 0.59, 12.87], [-3.7, 2.12, 13.69], [-5.77, 6.37, 13.75], [-2.93, 0.0, 14.05], [-2.93, 4.24, 14.05], [-0.09, 2.12, 14.35], [-2.17, 6.37, 14.42], [-4.74, 4.83, 15.23], [-4.74, 7.9, 15.23], [-1.81, 3.66, 15.91], [-1.81, 0.59, 15.91], [-5.1, 2.12, 16.73], [-3.03, 6.37, 16.79], [-5.87, 0.0, 17.09], [-5.87, 4.24, 17.09], [-2.84, 2.12, 17.39], [-0.76, 6.37, 17.45], [-4.06, 4.83, 18.27], [-4.06, 7.9, 18.27], [-1.13, 3.66, 18.95], [-1.13, 0.59, 18.95], [-3.58, 2.12, 20.03], [-5.76, 6.33, 19.83], [-2.94, 8.44, 20.1], [-2.93, 4.29, 20.11], [-11.66, 2.14, 20.2], [-2.14, 6.37, 20.51], [-4.76, 4.79, 21.36], [-4.7, 7.74, 21.47], [-2.07, 4.08, 22.24], [-2.02, 0.25, 22.14], [-5.27, 1.99, 22.69], [-2.9, 6.41, 22.85], [-6.0, 8.34, 23.22], [-5.97, 4.16, 23.1], [-3.05, 2.12, 23.03], [-0.35, 6.5, 23.61], [-4.64, 5.06, 24.81], [-4.02, 8.11, 24.8], [-6.62, 4.11, 7.18], [-6.62, 0.13, 7.17], [-9.45, 2.12, 7.64], [-0.05, 6.36, 7.82], [-8.63, 0.1, 8.03], [-8.63, 4.14, 8.04], [-5.81, 2.12, 8.13], [-8.16, 6.36, 8.24], [-10.47, 4.88, 9.2], [-10.47, 7.86, 9.19], [-7.73, 3.69, 9.91], [-7.73, 0.55, 9.91], [-10.96, 2.12, 10.58], [-8.94, 6.37, 10.67], [-11.71, 0.01, 10.99], [-11.7, 4.23, 10.99], [-8.71, 2.12, 11.35], [-6.59, 6.37, 11.29], [-9.93, 4.83, 12.19], [-9.93, 7.9, 12.19], [-6.99, 3.66, 12.87], [-6.99, 0.59, 12.87], [-9.56, 2.12, 13.69], [-11.64, 6.37, 13.75], [-8.8, 0.0, 14.05], [-8.8, 4.24, 14.05], [-5.96, 2.12, 14.35], [-8.04, 6.37, 14.42], [-10.61, 4.83, 15.23], [-10.61, 7.9, 15.23], [-7.68, 3.66, 15.91], [-7.68, 0.59, 15.91], [-10.97, 2.12, 16.73], [-8.89, 6.37, 16.79], [0.0, 0.0, 17.09], [0.0, 4.24, 17.09], [-8.71, 2.12, 17.39], [-6.63, 6.37, 17.45], [-9.93, 4.83, 18.27], [-9.93, 7.9, 18.27], [-6.99, 3.66, 18.95], [-6.99, 0.59, 18.95], [-9.44, 2.11, 19.8], [-11.62, 6.39, 19.79], [-8.76, 8.44, 20.09], [-8.78, 4.3, 20.11], [-5.99, 2.12, 20.38], [-8.02, 6.35, 20.57], [-10.65, 4.86, 21.27], [-10.61, 7.98, 21.32], [-7.59, 3.49, 21.84], [-7.76, 0.37, 22.1], [-11.24, 2.21, 22.5], [-9.13, 6.51, 22.86], [-0.09, 0.16, 23.15], [-0.07, 4.26, 23.21], [-8.94, 2.16, 23.23], [-6.86, 6.16, 23.63], [-9.69, 4.5, 23.91], [-9.94, 0.13, 24.46], [-0.24, 7.0, 36.03], [-10.58, 8.24, 33.64], [-0.2, 7.03, 31.09], [-10.62, 8.19, 28.54], [-0.49, 6.68, 25.74], [-2.37, 0.83, 36.03], [-0.98, 2.07, 33.64], [-2.33, 0.86, 31.09], [-0.99, 2.03, 28.62], [-2.33, 0.73, 26.07], [-1.3, 3.91, 36.03], [-11.64, 5.16, 33.64], [-1.27, 3.95, 31.09], [-11.61, 5.14, 28.57], [-1.32, 3.76, 26.25], [-5.57, 0.06, 36.03], [-4.18, 1.3, 33.64], [-5.53, 0.09, 31.09], [-4.13, 1.37, 28.57], [-5.54, 0.18, 26.29], [-4.5, 3.14, 36.03], [-3.11, 4.39, 33.64], [-4.47, 3.17, 31.09], [-3.08, 4.45, 28.61], [-4.48, 3.37, 26.18], [-3.44, 6.23, 36.03], [-2.04, 7.47, 33.64], [-3.4, 6.26, 31.09], [-2.03, 7.46, 28.53], [-3.48, 6.3, 26.12], [-8.77, 7.77, 36.03], [-7.38, 0.53, 33.64], [-8.73, 7.8, 31.09], [-7.38, 0.55, 28.66], [-8.68, 8.13, 26.08], [-7.7, 2.37, 36.03], [-6.31, 3.62, 33.64], [-7.67, 2.4, 31.09], [-6.25, 3.72, 28.63], [-7.46, 2.55, 26.31], [-6.64, 5.46, 36.03], [-5.24, 6.7, 33.64], [-6.6, 5.49, 31.09], [-5.25, 6.7, 28.53], [-6.66, 5.77, 25.75], [-10.9, 1.6, 36.03], [-9.51, 2.84, 33.64], [-10.87, 1.63, 31.09], [-9.56, 2.8, 28.54], [-11.04, 1.47, 26.14], [-9.84, 4.69, 36.03], [-8.44, 5.93, 33.64], [-9.8, 4.72, 31.09], [-8.44, 5.92, 28.47], [-9.82, 4.52, 25.93]], "relaxed_positions_A": [[-0.75, 4.11, 7.18], [-0.75, 0.13, 7.17], [-3.59, 2.12, 7.64], [-5.92, 6.36, 7.82], [-2.77, 0.1, 8.03], [-2.77, 4.14, 8.04], [-11.67, 2.12, 8.13], [-2.29, 6.36, 8.24], [-4.6, 4.88, 9.2], [-4.6, 7.86, 9.19], [-1.86, 3.69, 9.91], [-1.86, 0.55, 9.91], [-5.1, 2.12, 10.58], [-3.07, 6.37, 10.67], [-5.84, 0.01, 10.99], [-5.84, 4.23, 10.99], [-2.85, 2.12, 11.35], [-0.72, 6.37, 11.29], [-4.06, 4.83, 12.19], [-4.06, 7.9, 12.19], [-1.13, 3.66, 12.87], [-1.13, 0.59, 12.87], [-3.7, 2.12, 13.69], [-5.77, 6.37, 13.75], [-2.93, 0.0, 14.05], [-2.93, 4.24, 14.05], [-0.09, 2.12, 14.35], [-2.17, 6.37, 14.42], [-4.74, 4.83, 15.23], [-4.74, 7.9, 15.23], [-1.81, 3.66, 15.91], [-1.81, 0.59, 15.91], [-5.1, 2.12, 16.73], [-3.03, 6.37, 16.79], [-5.87, 0.0, 17.09], [-5.87, 4.24, 17.09], [-2.84, 2.12, 17.39], [-0.76, 6.37, 17.45], [-4.06, 4.83, 18.27], [-4.06, 7.9, 18.27], [-1.13, 3.66, 18.95], [-1.13, 0.59, 18.95], [-3.59, 2.11, 19.85], [-5.78, 6.32, 19.84], [-2.93, 8.44, 20.11], [-2.92, 4.27, 20.16], [-11.69, 2.15, 20.27], [-2.13, 6.36, 20.5], [-4.82, 4.7, 21.27], [-4.69, 7.76, 21.42], [-2.02, 3.95, 22.22], [-1.93, 0.29, 22.12], [-5.18, 2.0, 22.63], [-2.79, 6.52, 22.94], [-5.92, 8.35, 23.19], [-5.91, 4.15, 23.11], [-2.99, 2.07, 23.21], [-0.31, 6.51, 23.66], [-4.67, 4.95, 24.89], [-4.09, 7.96, 24.66], [-6.62, 4.11, 7.18], [-6.62, 0.13, 7.17], [-9.45, 2.12, 7.64], [-0.05, 6.36, 7.82], [-8.63, 0.1, 8.03], [-8.63, 4.14, 8.04], [-5.81, 2.12, 8.13], [-8.16, 6.36, 8.24], [-10.47, 4.88, 9.2], [-10.47, 7.86, 9.19], [-7.73, 3.69, 9.91], [-7.73, 0.55, 9.91], [-10.96, 2.12, 10.58], [-8.94, 6.37, 10.67], [-11.71, 0.01, 10.99], [-11.7, 4.23, 10.99], [-8.71, 2.12, 11.35], [-6.59, 6.37, 11.29], [-9.93, 4.83, 12.19], [-9.93, 7.9, 12.19], [-6.99, 3.66, 12.87], [-6.99, 0.59, 12.87], [-9.56, 2.12, 13.69], [-11.64, 6.37, 13.75], [-8.8, 0.0, 14.05], [-8.8, 4.24, 14.05], [-5.96, 2.12, 14.35], [-8.04, 6.37, 14.42], [-10.61, 4.83, 15.23], [-10.61, 7.9, 15.23], [-7.68, 3.66, 15.91], [-7.68, 0.59, 15.91], [-10.97, 2.12, 16.73], [-8.89, 6.37, 16.79], [0.0, 0.0, 17.09], [0.0, 4.24, 17.09], [-8.71, 2.12, 17.39], [-6.63, 6.37, 17.45], [-9.93, 4.83, 18.27], [-9.93, 7.9, 18.27], [-6.99, 3.66, 18.95], [-6.99, 0.59, 18.95], [-9.47, 2.11, 19.74], [-11.61, 6.38, 19.82], [-8.76, 8.46, 20.13], [-8.79, 4.27, 20.16], [-5.94, 2.14, 20.39], [-8.04, 6.35, 20.53], [-10.69, 4.8, 21.24], [-10.61, 7.96, 21.32], [-7.57, 3.5, 21.86], [-7.73, 0.38, 22.08], [-11.11, 2.2, 22.54], [-9.02, 6.53, 22.93], [0.01, 0.18, 23.17], [-0.03, 4.25, 23.25], [-8.84, 2.16, 23.38], [-6.75, 6.17, 23.59], [-9.67, 4.54, 23.94], [-9.87, 0.01, 24.46], [-0.22, 6.99, 36.02], [-10.56, 8.24, 33.62], [-0.18, 7.03, 31.08], [-10.63, 8.16, 28.53], [-0.39, 6.73, 25.79], [-2.35, 0.82, 36.02], [-0.96, 2.07, 33.62], [-2.31, 0.85, 31.08], [-0.97, 2.01, 28.66], [-2.27, 0.75, 26.21], [-1.28, 3.91, 36.02], [-11.63, 5.15, 33.62], [-1.25, 3.94, 31.08], [-11.56, 5.17, 28.58], [-1.28, 3.77, 26.32], [-5.55, 0.05, 36.02], [-4.16, 1.29, 33.62], [-5.51, 0.08, 31.08], [-4.12, 1.33, 28.59], [-5.48, 0.15, 26.26], [-4.48, 3.14, 36.02], [-3.09, 4.38, 33.62], [-4.45, 3.17, 31.08], [-3.08, 4.41, 28.63], [-4.46, 3.28, 26.25], [-3.42, 6.22, 36.02], [-2.02, 7.47, 33.62], [-3.38, 6.25, 31.08], [-2.01, 7.43, 28.57], [-3.42, 6.22, 26.15], [-8.75, 7.77, 36.02], [-7.36, 0.52, 33.62], [-8.71, 7.8, 31.08], [-7.33, 0.54, 28.66], [-8.66, 8.06, 26.13], [-7.69, 2.37, 36.02], [-6.29, 3.61, 33.62], [-7.65, 2.4, 31.08], [-6.23, 3.73, 28.64], [-7.49, 2.45, 26.38], [-6.62, 5.45, 36.02], [-5.22, 6.7, 33.62], [-6.58, 5.48, 31.08], [-5.22, 6.68, 28.53], [-6.62, 5.76, 25.76], [-10.89, 1.59, 36.02], [-9.49, 2.84, 33.62], [-10.85, 1.63, 31.08], [-9.54, 2.81, 28.59], [-10.99, 1.47, 26.21], [-9.82, 4.68, 36.02], [-8.42, 5.92, 33.62], [-9.78, 4.71, 31.08], [-8.4, 5.89, 28.54], [-9.72, 4.55, 25.97]], "largest_force_eV_per_A": 0.015}, "notes_on_the_results": {"warnings": ["The slab of LaYO₃ carries a field, by which its levels are put 0.17 eV lower at the interface than in its middle. The values are less sure for that.", "The crystals have begun to react or mix, and the values include that. These atoms have lost at least half of their shortest bonds to their own crystal, and are bonded to the other: 1 O of LaYO₃ (from La to Hf)."]}, "run_times": ["structure search with the learned potential PET-MAD and D3 (175 atoms): 257 s on 16 vCPUs (AMD EPYC).", "r²SCAN+rVV10 potentials and edges of a bulk crystal in our DFT code (20 atoms): 8 s on 16 vCPUs (AMD EPYC).", "HSE06 band edges of a bulk crystal in our DFT code (20 atoms): 29 s on 60 vCPUs (AMD EPYC).", "r²SCAN+rVV10 relaxation of a slab in our DFT code, 3 runs (55 to 175 atoms): 82 to 1,441 s each on 16 vCPUs (AMD EPYC, Intel Xeon).", "r²SCAN+rVV10 single point of a slab in our DFT code (175 atoms): 578 s on 60 vCPUs (Intel Xeon).", "r²SCAN+rVV10 single point of a slab in our DFT code, 2 runs (55 to 120 atoms): 36 to 186 s each on 16 vCPUs (AMD EPYC)."]}